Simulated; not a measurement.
{"series": "W clusters on Si(110), with one H on each top Si atom", "what_changes": "the number of atoms", "about": "These values are gathered from the members' own records, and the series may have further members that aren't given here. A pair of members is compared in the methods that have both. The methods disagree on it if two put it in opposite orders, each by more than any stated margin, and it's otherwise too close to tell if one is within that margin. Signs are counted likewise. A percentage is null where the mean size is within the margin. Agreement between methods doesn't show that they're right.", "quantities": [{"quantity": "energy per atom over the bulk metal, in eV", "methods_and_checks": ["Slab DFT in our DFT code, on the lowest flat and heaped clusters that a search with learned potentials and DFT found. Each semilocal method relaxed those, and any hybrid's or VASP's values are single points. A positive binding is a gain. One that breaks or much stretches a bond of the slab counts as reacted, and is used only where no other was found, or where most clusters react. A cluster is heaped if an atom sits on top of others, or stands over 1.2 Å above one and clearly further from the slab, so an upright one counts. Any other is called flat, and can be tilted, puckered or even three-dimensional. Either may be a saddle. This method missed our own marks against measurements. In r²SCAN+rVV10, dimers' binding on metals had a median error of 47% (0.09 eV; always guessing the measured median gives 34%), too strong in 6 of 14, with the right sign in 10 of 11 changes over 0.1 eV. Lone atoms' binding, nearly all on metals, had a median error of 26% (0.53 eV; always guessing the measured median gives 15%), too strong in 21 of 26, with the right sign in 48 of 62 changes over 0.1 eV. Whether the flat cluster of six is the lower gave the observed wetting in 50 of 59 pairs, and wrongly said 'wets' in 9 and 'does not wet' in 0, while guessing that metals alone are wetted gets 50. No nitride, silica or passivated face was among these. The search can miss a form's lowest cluster, and the slab, its mesh or a sheet's cell can be too small. A search of twice the effort from another seed, on 25 random pairs whose surface mostly stays intact, ended over 0.1 eV lower for 8 of 129 structures and as much higher for 1 (by at most 1.2 eV, or 11% of that one's binding against free atoms). It found 6 forms that the first hadn't, and missed 3. With a denser mesh (and a metal one layer thicker) or a wider sheet, the binding per atom of 12 clusters of four against free atoms moved by at most 0.09 eV (2%). Heaped less flat moved by at most 0.11 eV (10% of its mean size), but for one case whose new search missed the lowest heap, by 2.0 eV."], "members": [{"member": "2 atoms", "note": "The surface reacts, and a lower structure may well have been missed.", "r²SCAN+rVV10": 3.23, "PBEsol": 2.65, "rev-vdW-DF2": 3.09}, {"member": "3 atoms", "note": "The surface reacts, and a lower structure may well have been missed.", "r²SCAN+rVV10": 2.79, "PBEsol": 2.39, "rev-vdW-DF2": 2.66}], "agreement": {"margin": 0.04, "all methods": {"on_each_member's_sign": {"agree": 2, "disagree": 0}, "on_each_pair's_order": {"agree": 1, "disagree": 0}}, "PBEsol against r²SCAN+rVV10": {"on_each_member's_sign": {"agree": 2, "disagree": 0}, "on_each_pair's_order": {"agree": 1, "disagree": 0}, "mean_difference": -0.49, "mean_absolute_difference_as_percent_of_the_mean_size": 16.3, "mean_absolute_difference_in_changes_between_members_as_percent_of_their_mean_size": 40.9}, "rev-vdW-DF2 against r²SCAN+rVV10": {"on_each_member's_sign": {"agree": 2, "disagree": 0}, "on_each_pair's_order": {"agree": 1, "disagree": 0}, "mean_difference": -0.135, "mean_absolute_difference_as_percent_of_the_mean_size": 4.5, "mean_absolute_difference_in_changes_between_members_as_percent_of_their_mean_size": 2.3}}}]}